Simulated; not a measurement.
{"formula": "V4SiAs2", "space_group": "I4/mcm", "property": "magnetic ground state among collinear orders", "method": {"name": "r²SCAN", "program": "dft", "known_error": "On metals of V to Ni other than oxides and halides in our tests, it told rightly whether a magnet has a net moment or is an antiferromagnet in 82 of 96, made strong magnets' net moments 14% too large on average, and gave moments to 13 of 22 that have no magnetic order. Its competing phases and elements may have used any of our builds. Put on one zero, their energies agreed within 0.13 meV per atom in nine of ten, but about one magnetic run in fifty ended in another state."}, "notes": ["The moments are spins alone, and a site's is that within a sphere whose radius is about 0.4 of its atom's shortest bond.", "Plain r²SCAN's moments in the antiferromagnetic metals that we tested were about right where the measured ones are large, but 1 to 2 μB too high where those are about 2 μB or less. Plain r²SCAN also gives moments, small or large, to many metals that have no magnetic order."], "caution": "Some of these results are doubtful; see the notes after them.", "structure": {"cell": {"a": 9.477, "c": 4.589}, "sites": [["V", "16k", 0.0829, 0.2158, 0], ["Si", "4a", 0, 0, 0.25], ["As", "8h", 0.1505, 0.6505, 0]], "relaxed_in": "r²SCAN", "starting_structure": "a guess, made by putting other elements into another crystal's structure, and relaxing or resizing it with learned potentials"}, "values": {"magnetic_order": "antiferromagnetic", "kind_of_order_is_decided_in_this_method": true, "net_moment_μB_per_formula_unit": 0.0, "site_moments_μB": {"V": [1.1, -1.1]}, "list_of_orders": [{"order": "the ground state's order (spins opposed in all of the V–V pairs at 2.65 Å)", "energy_meV_per_magnetic_atom": -27}, {"order": "no moments", "energy_meV_per_magnetic_atom": 0}]}, "ground_state": {"method": "r²SCAN", "program": "dft", "energy_above_hull_meV_per_atom": 45}, "notes_on_the_results": {"notes": ["By their coarse meshes of k-points, the list's energies can be several meV off.", "Spins are opposed in all of the V–V pairs at 2.70 Å and in all at 2.78 Å.", "This is the lowest state found from 34 collinear starts. The list's distances and energies, per V, are from rougher runs with fewer k-points, on the structure relaxed from parallel spins. With the two compared states relaxed and with the full k-points, this state lies 35 meV per V below the state without moments."]}}